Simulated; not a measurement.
{"material": "I-42d MgGeAs₂(110) on P6₃/mmc LaSeF(10-12)", "family": "junctions of semiconductors and insulators", "design": {"substrate": "LaSeF", "film": "MgGeAs2", "fit": 1}, "method": "One abrupt interface between two stoichiometric slabs in vacuum, at 0 K, with the film strained to the substrate. Indices are on the axes of each space group's standard setting. Each crystal was relaxed beforehand in r²SCAN+rVV10 in VASP. The learned potential PET-MAD ranked its faces and endings, and with D3 chose the arrangement, and but for magnetic metals and some other magnets set the film's thinning and inner displacements and each slab's far face, which DFT holds as they are. r²SCAN+rVV10 in our DFT code (PAW, 480 eV, dipole correction) relaxed up to 6 Å on each side of the interface, and the same atoms of each slab alone, for up to three pairs of endings. The values are those of the pair with the highest work of separation less the cost of its two cuts, which is the potential's less what the bare slabs gain in DFT. Band edges are those of the unstrained bulk crystals in HSE06, plus any spin–orbit shift from r²SCAN in VASP, lined up by the atoms' potentials in each slab's middle, and followed to the interface along any field there.", "check_against_measurements": {"summary": "The valence offsets were compared with published measurements on 103 pairs, whatever face was measured, and the conduction offsets on 40, many of them derived from measured gaps. They were 0.91 and 0.93 eV off (root mean square). Half of the valence offsets were within 0.38 eV, but 19 missed by over 1 eV, and the worst by 3.9 eV. Sorted afterwards, those with a face that is said to be made neutral by a partly filled plane, or with a warning of a field, did no better than predicting no change, and those with a gap of over 6 eV were about 1.2 eV off. The work and the dipole are unchecked. About a fifth of the library was added after this comparison: most of its magnets, ordered alloys and semimetals, every crystal of over 24 atoms, and those with Pr, Nd or a noble gas.", "properties": {"valence offset": {"bar": "missed, with a mean error in a change of 0.92 eV, against a bar of 0.35 and 1.76 for predicting no change", "least_change_taken_as_resolved": "0.95 eV"}, "conduction offset": {"bar": "missed, with a mean error in a change of 0.70 eV, against a bar of 0.35 and 1.42 for predicting no change", "least_change_taken_as_resolved": "0.95 eV"}}}, "known_limit": "Our DFT code often warns that a k-mesh, which is shifted off Γ, lacks the crystal's symmetry. For 107 bulk crystals with that warning, the HSE06 gaps were within 0.1 eV of VASP's. Its effect on the slabs is untested.", "warnings": ["Nothing tests how far the two crystals would react in time, or whether this interface could be grown. Other faces, endings or oxygen contents can give very different values."], "caution": "Some of these results are doubtful; see the notes after them.", "substrate": {"formula": "LaSeF", "space_group": "P6_3/mmc", "lattice_lengths_A": [4.205, 4.205, 8.193], "face": "(10-12)", "cells_in_the_ending": 1, "outer_planes_before_relaxing": "LaF, Se₂ at 0.5 Å, LaF at 0.9 Å, LaF at 2.7 Å", "on_the_relaxed_bare_face": "each element's outermost atom lies at a depth of 0.0 Å for F, 0.5 Å for Se and 0.5 Å for La", "hse06_gap_eV": 2.45, "r2scan_rvv10_gap_without_spin_orbit_coupling_eV": 2.08, "spin_orbit_coupling_included": true, "bare_ionisation_energy_eV": 5.16, "bare_electron_affinity_eV": 2.71}, "film": {"formula": "MgGeAs2", "space_group": "I-42d", "lattice_lengths_A": [5.944, 5.944, 11.071], "face": "(110)", "cells_in_the_ending": 1, "outer_planes_before_relaxing": "MgGeAs₂, MgGeAs₂ at 2.2 Å", "on_the_relaxed_bare_face": "each element's outermost atom lies at a depth of 0.0 Å for As, 0.8 Å for Mg and 0.9 Å for Ge", "note": "The lattice lengths are the unstrained crystal's, and the bare levels the strained film's.", "hse06_gap_eV": 1.51, "r2scan_rvv10_gap_without_spin_orbit_coupling_eV": 1.25, "spin_orbit_coupling_included": true, "bare_ionisation_energy_eV": 5.34, "bare_electron_affinity_eV": 3.83}, "fit": "2 cells of MgGeAs₂(110) on 2 of LaSeF(10-12), with [1-10] along [1-210], in 92.2 Å² and 172 atoms; the film is strained by +0.1% and −1.0% in the plane and +0.5% along its normal", "values": {"valence_offset_eV": 1.42, "conduction_offset_eV": 0.49, "work_of_separation_J_per_m2": 0.85, "shortest_distance_across_A": 2.01, "interface_dipole_eV": 1.61, "alignment": "staggered (type II), with the lower conduction edge in LaSeF and the higher valence edge in MgGeAs₂"}, "standard_errors": {}, "definitions": {"valence_offset_eV": "The film's valence edge less the substrate's.", "conduction_offset_eV": "The film's conduction edge less the substrate's.", "work_of_separation_J_per_m2": "The energy to part the interface into two relaxed slabs, with the film still strained.", "shortest_distance_across_A": "The shortest distance between an atom of the substrate and one of the film.", "interface_dipole_eV": "How far joining raises the film's levels against the substrate's, from where a common vacuum level puts them."}, "search": ["the learned potential PET-MAD, with D3's dispersion, relaxed 32 placings, and has a work of separation of 0.90 J/m² for this one", "LaSeF ends, before relaxing and in one cell of its face, in LaF, Se₂ at 0.5 Å, LaF at 0.9 Å, LaF at 2.7 Å", "MgGeAs₂ ends, before relaxing and in one cell of its face, in MgGeAs₂, MgGeAs₂ at 2.2 Å"], "other_endings": [], "bonding": "shortest distance across 2.01 Å (Mg–F, the film's atom first); contacts within 1.17 times their covalent radii and 0.7 Å of both atoms' shortest: Mg–F 1.1 per nm² at 2.01 Å, Ge–Se 1.1 per nm² at 2.62 Å, Mg–Se 1.1 per nm² at 2.74 Å, As–La 4.3 per nm² at 2.97–3.31 Å", "structure": {"cell_A": [[8.411, 0.0, 0.0], [0.0, 10.963, 0.0], [0.0, 0.0, 56.0]], "symbols": "La F Se Se La F La F Se Se La F La F Se Se La F La F Se Se La F La F Se Se La F La F Se Se La F La F Se Se La F La F Se Se La F La F Se Se La F La F Se Se La F La F Se Se La F La F Se Se La F La F Se Se La F La F Se Se La F As Mg Ge As As Mg Ge As As Mg Ge As As Mg Ge As As Mg Ge As As Mg Ge As As Mg Ge As As Mg Ge As As Mg Ge As As Mg Ge As As Mg Ge As As Mg Ge As As Mg Ge As As Mg Ge As As Mg Ge As As Mg Ge As As Mg Ge As As Mg Ge As As Mg Ge As As Mg Ge As As Mg Ge As As Mg Ge As", "substrate_atoms": 84, "positions_from_the_learned_potential_A": [[4.21, 4.22, 7.89], [2.11, 10.0, 7.39], [4.2, 7.38, 8.07], [2.1, 2.07, 7.85], [0.0, 10.4, 8.34], [2.1, 5.15, 8.32], [2.1, 6.84, 10.17], [4.21, 1.19, 10.15], [2.1, 9.87, 10.68], [4.2, 4.35, 10.74], [2.11, 1.96, 11.12], [0.0, 7.52, 11.21], [4.21, 9.1, 12.97], [2.1, 3.62, 12.97], [4.21, 1.28, 13.42], [2.1, 6.76, 13.42], [0.0, 4.43, 13.88], [2.1, 9.91, 13.88], [2.1, 0.56, 15.69], [4.21, 6.04, 15.69], [2.1, 3.7, 16.14], [4.21, 9.18, 16.14], [2.1, 6.85, 16.6], [0.0, 1.37, 16.6], [4.21, 2.98, 18.41], [2.1, 8.46, 18.41], [4.21, 6.12, 18.87], [2.1, 0.64, 18.87], [0.0, 9.27, 19.32], [2.1, 3.79, 19.32], [2.1, 5.42, 21.14], [4.2, 10.85, 21.14], [2.09, 8.49, 21.58], [4.18, 3.08, 21.58], [2.12, 0.66, 22.07], [8.37, 6.12, 22.22], [4.15, 7.98, 23.95], [2.13, 2.29, 23.96], [8.39, 10.96, 24.11], [2.08, 5.43, 24.61], [0.05, 3.19, 24.61], [2.05, 8.55, 24.75], [0.0, 4.22, 7.89], [6.31, 10.0, 7.39], [8.41, 7.38, 8.07], [6.31, 2.07, 7.85], [4.21, 10.4, 8.34], [6.31, 5.15, 8.32], [6.31, 6.84, 10.17], [0.0, 1.19, 10.15], [6.31, 9.87, 10.68], [8.41, 4.35, 10.74], [6.31, 1.96, 11.12], [4.21, 7.52, 11.21], [8.41, 9.1, 12.97], [6.31, 3.62, 12.97], [8.41, 1.28, 13.42], [6.31, 6.76, 13.42], [4.21, 4.43, 13.88], [6.31, 9.91, 13.88], [6.31, 0.56, 15.69], [8.41, 6.04, 15.69], [6.31, 3.7, 16.14], [8.41, 9.18, 16.14], [6.31, 6.85, 16.6], [4.21, 1.37, 16.6], [8.41, 2.98, 18.41], [6.31, 8.46, 18.41], [8.41, 6.12, 18.87], [6.31, 0.64, 18.87], [4.21, 9.27, 19.32], [6.31, 3.79, 19.32], [6.3, 5.46, 21.08], [0.02, 10.89, 21.06], [6.31, 8.5, 21.58], [0.02, 3.08, 21.56], [6.33, 0.72, 22.02], [4.23, 6.13, 22.23], [0.01, 7.94, 23.91], [6.34, 2.47, 23.88], [4.36, 0.09, 24.3], [6.31, 5.51, 24.87], [4.22, 3.21, 24.64], [6.31, 8.73, 24.79], [7.97, 2.29, 48.61], [1.73, 1.09, 47.84], [1.93, 6.68, 47.75], [4.06, 2.33, 48.24], [1.82, 4.83, 46.22], [3.84, 8.89, 46.21], [8.06, 8.98, 46.11], [1.68, 10.31, 45.93], [3.76, 2.12, 44.08], [1.74, 6.19, 43.97], [1.77, 0.74, 43.95], [8.17, 2.11, 43.89], [1.85, 10.32, 41.96], [8.06, 8.94, 41.86], [3.86, 8.95, 41.86], [1.65, 4.84, 41.75], [7.96, 2.1, 39.85], [1.75, 0.72, 39.75], [1.75, 6.21, 39.74], [3.96, 2.1, 39.64], [1.85, 4.84, 37.74], [3.85, 8.94, 37.63], [8.06, 8.95, 37.63], [1.65, 10.32, 37.52], [3.75, 2.1, 35.63], [1.75, 6.2, 35.52], [1.75, 0.72, 35.52], [8.16, 2.1, 35.41], [1.85, 10.32, 33.51], [8.06, 8.94, 33.41], [3.86, 8.95, 33.41], [1.65, 4.84, 33.3], [7.97, 2.09, 31.42], [1.8, 0.77, 31.34], [1.73, 6.18, 31.26], [4.0, 2.16, 31.19], [1.81, 4.85, 29.21], [3.97, 8.96, 29.25], [8.04, 9.0, 29.3], [1.7, 10.25, 29.17], [3.72, 1.9, 27.31], [6.48, 10.4, 25.88], [1.5, 1.06, 27.64], [7.77, 1.76, 27.14], [3.76, 7.77, 48.61], [5.93, 6.57, 47.84], [6.14, 1.2, 47.75], [8.26, 7.82, 48.24], [6.02, 10.31, 46.22], [8.05, 3.41, 46.21], [3.85, 3.5, 46.11], [5.88, 4.83, 45.93], [7.97, 7.61, 44.08], [5.95, 0.71, 43.97], [5.97, 6.22, 43.95], [3.96, 7.59, 43.89], [6.06, 4.84, 41.96], [3.85, 3.46, 41.86], [8.06, 3.47, 41.86], [5.86, 10.32, 41.75], [3.75, 7.58, 39.85], [5.96, 6.2, 39.75], [5.96, 0.72, 39.74], [8.16, 7.58, 39.64], [6.06, 10.32, 37.74], [8.06, 3.46, 37.63], [3.86, 3.47, 37.63], [5.86, 4.84, 37.52], [7.96, 7.58, 35.63], [5.96, 0.72, 35.52], [5.96, 6.21, 35.52], [3.96, 7.58, 35.41], [6.06, 4.84, 33.51], [3.85, 3.46, 33.41], [8.06, 3.47, 33.41], [5.86, 10.32, 33.3], [3.74, 7.54, 31.42], [5.93, 6.13, 31.25], [5.96, 0.72, 31.25], [8.13, 7.53, 31.22], [6.1, 10.42, 29.18], [8.02, 3.39, 29.18], [3.84, 3.5, 29.14], [5.89, 4.83, 28.96], [8.05, 7.82, 27.18], [1.97, 6.47, 27.11], [5.99, 6.51, 27.21], [4.12, 7.9, 26.95]], "relaxed_positions_A": [[4.21, 4.22, 7.89], [2.11, 10.0, 7.39], [4.2, 7.38, 8.07], [2.1, 2.07, 7.85], [0.0, 10.4, 8.34], [2.1, 5.15, 8.32], [2.1, 6.84, 10.17], [4.21, 1.19, 10.15], [2.1, 9.87, 10.68], [4.2, 4.35, 10.74], [2.11, 1.96, 11.12], [0.0, 7.52, 11.21], [4.21, 9.1, 12.97], [2.1, 3.62, 12.97], [4.21, 1.28, 13.42], [2.1, 6.76, 13.42], [0.0, 4.43, 13.88], [2.1, 9.91, 13.88], [2.1, 0.56, 15.69], [4.21, 6.04, 15.69], [2.1, 3.7, 16.14], [4.21, 9.18, 16.14], [2.1, 6.85, 16.6], [0.0, 1.37, 16.6], [4.21, 2.98, 18.41], [2.1, 8.46, 18.41], [4.21, 6.12, 18.87], [2.1, 0.64, 18.87], [0.0, 9.27, 19.32], [2.1, 3.79, 19.32], [2.11, 5.4, 21.16], [4.2, 10.85, 21.13], [2.09, 8.48, 21.57], [4.2, 3.07, 21.57], [2.12, 0.65, 22.09], [8.37, 6.12, 22.21], [4.14, 7.95, 23.95], [2.14, 2.3, 23.93], [8.37, 10.96, 24.15], [2.1, 5.44, 24.58], [0.06, 3.18, 24.6], [2.03, 8.55, 24.76], [0.0, 4.22, 7.89], [6.31, 10.0, 7.39], [8.41, 7.38, 8.07], [6.31, 2.07, 7.85], [4.21, 10.4, 8.34], [6.31, 5.15, 8.32], [6.31, 6.84, 10.17], [0.0, 1.19, 10.15], [6.31, 9.87, 10.68], [8.41, 4.35, 10.74], [6.31, 1.96, 11.12], [4.21, 7.52, 11.21], [8.41, 9.1, 12.97], [6.31, 3.62, 12.97], [8.41, 1.28, 13.42], [6.31, 6.76, 13.42], [4.21, 4.43, 13.88], [6.31, 9.91, 13.88], [6.31, 0.56, 15.69], [8.41, 6.04, 15.69], [6.31, 3.7, 16.14], [8.41, 9.18, 16.14], [6.31, 6.85, 16.6], [4.21, 1.37, 16.6], [8.41, 2.98, 18.41], [6.31, 8.46, 18.41], [8.41, 6.12, 18.87], [6.31, 0.64, 18.87], [4.21, 9.27, 19.32], [6.31, 3.79, 19.32], [6.3, 5.44, 21.11], [0.03, 10.88, 21.07], [6.31, 8.5, 21.57], [0.02, 3.06, 21.54], [6.32, 0.7, 22.04], [4.23, 6.14, 22.21], [0.01, 7.93, 23.91], [6.35, 2.46, 23.87], [4.35, 0.07, 24.3], [6.32, 5.5, 24.85], [4.24, 3.16, 24.65], [6.31, 8.7, 24.76], [7.96, 2.28, 48.63], [1.71, 1.07, 47.85], [1.92, 6.67, 47.76], [4.05, 2.32, 48.26], [1.8, 4.82, 46.24], [3.83, 8.87, 46.22], [8.05, 8.97, 46.12], [1.66, 10.3, 45.95], [3.75, 2.11, 44.1], [1.73, 6.18, 43.98], [1.76, 0.73, 43.97], [8.15, 2.1, 43.9], [1.84, 10.3, 41.98], [8.05, 8.92, 41.87], [3.84, 8.93, 41.87], [1.64, 4.82, 41.76], [7.94, 2.08, 39.87], [1.74, 0.71, 39.76], [1.74, 6.19, 39.76], [3.94, 2.08, 39.65], [1.84, 4.82, 37.75], [3.84, 8.92, 37.65], [8.05, 8.93, 37.65], [1.64, 10.3, 37.54], [3.74, 2.08, 35.64], [1.74, 6.19, 35.53], [1.74, 0.71, 35.53], [8.15, 2.08, 35.42], [1.84, 10.3, 33.53], [8.05, 8.92, 33.42], [3.84, 8.93, 33.42], [1.64, 4.82, 33.31], [7.95, 2.08, 31.43], [1.79, 0.76, 31.35], [1.7, 6.17, 31.29], [3.98, 2.15, 31.19], [1.8, 4.87, 29.2], [3.93, 8.95, 29.31], [7.98, 8.98, 29.34], [1.65, 10.23, 29.16], [3.64, 1.92, 27.33], [6.43, 10.26, 26.02], [1.42, 1.04, 27.63], [7.7, 1.78, 27.1], [3.75, 7.76, 48.63], [5.92, 6.55, 47.85], [6.12, 1.18, 47.76], [8.25, 7.8, 48.26], [6.01, 10.3, 46.24], [8.03, 3.39, 46.22], [3.84, 3.49, 46.12], [5.87, 4.82, 45.95], [7.95, 7.59, 44.1], [5.94, 0.7, 43.98], [5.96, 6.21, 43.97], [3.95, 7.58, 43.9], [6.05, 4.82, 41.98], [3.84, 3.44, 41.87], [8.05, 3.45, 41.87], [5.84, 10.3, 41.76], [3.74, 7.56, 39.87], [5.94, 6.19, 39.76], [5.94, 0.71, 39.76], [8.15, 7.56, 39.65], [6.05, 10.3, 37.75], [8.05, 3.44, 37.65], [3.84, 3.45, 37.65], [5.84, 4.82, 37.54], [7.94, 7.56, 35.64], [5.94, 0.71, 35.53], [5.94, 6.19, 35.53], [3.94, 7.56, 35.42], [6.05, 4.82, 33.53], [3.84, 3.44, 33.42], [8.05, 3.45, 33.42], [5.84, 10.3, 33.31], [3.71, 7.52, 31.44], [5.91, 6.12, 31.27], [5.94, 0.7, 31.27], [8.1, 7.51, 31.25], [6.04, 10.4, 29.19], [8.03, 3.37, 29.18], [3.81, 3.5, 29.16], [5.88, 4.81, 28.97], [8.04, 7.84, 27.19], [1.98, 6.49, 27.1], [5.99, 6.51, 27.24], [4.14, 7.94, 26.97]], "largest_force_eV_per_A": 0.037}, "notes_on_the_results": {"warnings": ["The joined cell has rearranged, moving an atom of Mg in MgGeAs₂ by 1.8 Å, and another search could end elsewhere."]}, "run_times": ["structure search with the learned potential PET-MAD and D3 (172 atoms): 404 s on 16 vCPUs (Intel Xeon).", "r²SCAN+rVV10 potentials and edges of a bulk crystal in our DFT code, 2 runs (6 to 8 atoms): 6 s each on 16 vCPUs (AMD EPYC).", "HSE06 band edges of a bulk crystal in our DFT code, 2 runs (6 to 8 atoms): 10 to 21 s each on 16 vCPUs (AMD EPYC).", "r²SCAN+rVV10 relaxation of a slab in our DFT code, 3 runs (84 to 172 atoms): 91 to 1,026 s each on 16 vCPUs (Intel Xeon).", "r²SCAN+rVV10 single point of a slab in our DFT code, 3 runs (84 to 172 atoms): 68 to 272 s each on 16 vCPUs (AMD EPYC)."]}